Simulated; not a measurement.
{"formula": "La8CoIn3", "space_group": "P6_3mc", "property": "magnetic ground state among collinear orders", "method": {"name": "r²SCAN", "program": "dft", "known_error": "On metals of V to Ni other than oxides and halides in our tests, it told rightly whether a magnet has a net moment or is an antiferromagnet in 82 of 96, made strong magnets' net moments 14% too large on average, and gave moments to 13 of 22 that have no magnetic order. Its competing phases and elements may have used any of our builds. Put on one zero, their energies agreed within 0.13 meV per atom in nine of ten, but about one magnetic run in fifty ended in another state."}, "notes": ["The moments are spins alone, and a site's is that within a sphere whose radius is about 0.4 of its atom's shortest bond.", "A label such as La3 counts that element's sites, in the structure's order.", "Plain r²SCAN's moments in the antiferromagnetic metals that we tested were about right where the measured ones are large, but 1 to 2 μB too high where those are about 2 μB or less. Plain r²SCAN also gives moments, small or large, to many metals that have no magnetic order."], "caution": "Some of these results are doubtful; see the notes after them.", "values": {"magnetic_order": "antiferromagnetic", "kind_of_order_is_decided_in_this_method": true, "net_moment_μB_per_formula_unit": 0.0, "site_moments_μB": {"La3": [0.04, -0.04], "La4": [0.05, -0.05], "Co": [0.91, -0.91]}, "list_of_orders": [{"order": "the ground state's order (spins opposed in none of the Co–Co pairs at 7.17 Å and all at 7.29 Å)", "energy_meV_per_magnetic_atom": -6.3}, {"order": "spins opposed in none of the Co–Co pairs at 7.17 Å and 2/3 at 7.29 Å", "energy_meV_per_magnetic_atom": -2.4}, {"order": "spins opposed in none of the Co–Co pairs at 7.17 Å and 1/3 at 7.29 Å", "energy_meV_per_magnetic_atom": -2.0}, {"order": "spins opposed in all of the Co–Co pairs at 7.17 Å and half at 7.29 Å", "energy_meV_per_magnetic_atom": -1.4}, {"order": "parallel spins on Co", "energy_meV_per_magnetic_atom": 0}]}, "structure": {"cell": {"a": 11.003, "c": 7.167}, "sites": [["La", "2a", 0, 0, 0], ["La", "2b", "1/3", "2/3", 0.1152], ["La", "6c", 0.1775, 0.8225, 0.7777], ["La", "6c", 0.4633, 0.5367, 0.5208], ["Co", "2b", "1/3", "2/3", 0.7153], ["In", "6c", 0.1645, 0.8355, 0.259]], "relaxed_in": "r²SCAN", "starting_structure": "a guess, made by putting other elements into another crystal's structure, and relaxing or resizing it with learned potentials"}, "ground_state": {"method": "r²SCAN", "program": "dft", "energy_above_hull_meV_per_atom": 0}, "notes_on_the_results": {"notes": ["By their coarse meshes of k-points, the list's energies can be several meV off.", "Spins are parallel out to 7.17 Å, and opposed in all of the Co–Co pairs at 7.29 Å. The spins form alternating (001) layers, 3.6 Å apart.", "This is the lowest state found from six collinear starts. The list's distances and energies, per Co, are from rougher runs with fewer k-points, on the structure relaxed from parallel spins. With the full k-points, and relaxed only where that promised a gain, this state lies 5.1 meV per Co below the state whose large Co spins are parallel. Relaxing this order promised next to no gain, so its structure is the one to which the parallel start relaxed. The list leaves out the state without moments, which lies at +15.6."]}}